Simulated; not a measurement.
{"series": "Core-level shifts of the host's atoms around a guest on a site of La next to Sr on a site of La in hexagonal La₂O₃", "what_changes": "the guest and the charge, and with them at times the shape or the kind of site", "about": "These values are gathered from the members' own records, and the series may have further members that aren't given here. A pair of members is compared in the methods that have both. The methods disagree on it if two put it in opposite orders, each by more than any stated margin, and it's otherwise too close to tell if one is within that margin. Signs are counted likewise. A percentage is null where the mean size is within the margin. Agreement between methods doesn't show that they're right.", "quantities": [{"quantity": "the O 1s shift of any O that is bonded to H, or else of the defect's own O, or else of the one whose bonds it changes most, or if our count of bonds finds none, of the one within 5.5 Å that has the largest initial-state shift, against its own site in the perfect crystal (or, if it's on none, the mean of the sites), in eV", "methods_and_checks": ["Each is a ΔSCF shift in VASP, with a whole core hole, on r²SCAN's structure in a cell of 120 sites, and is positive for a higher binding energy. A small v is a vacancy. This method missed its lab check: r²SCAN's shifts of hosts' atoms were a mean 56% off those measured for the same bonds at surfaces, at interfaces and in films, mostly too large at charged defects and too small at neutral ones, and its shifts of guests were 89% off. That of Si–H in silicon had the wrong sign, and no metal's line was checked."], "members": [{"member": "Al_La–Sr_La(-1)", "note": "The O is on or near a site of its own, 1.8 Å from the nearest part of the defect, and has 1 Al at 1.79 Å, 2 La at 2.49 to 2.50 Å and 1 Sr at 2.79 Å.", "r²SCAN": 0.2, "HSE06": 0.17, "PBEsol": 0.12}, {"member": "Hf_La–Sr_La(-2)", "note": "The O is on or near a site of its own, 2.2 Å from the nearest part of the defect, and has 1 Hf at 2.16 Å, 3 La at 2.59 to 2.79 Å and 1 Sr at 2.88 Å. The empty site of O is of kind 2 of 2, which has 4 La at 2.37 to 2.45 Å in the perfect crystal. Another O's initial-state shift in r²SCAN is the other way, -0.53 eV against this one's +0.06.", "r²SCAN": 0.24, "HSE06": 0.23, "PBEsol": 0.2}, {"member": "Hf_La–Sr_La(0)", "note": "The O is on or near a site of its own, 2.1 Å from the nearest part of the defect, and has 1 Hf at 2.14 Å, 3 La at 2.58 to 2.81 Å and 1 Sr at 2.91 Å. The empty site of O is of kind 2 of 2, which has 4 La at 2.37 to 2.45 Å in the perfect crystal. Another O's initial-state shift in r²SCAN is the other way, -0.28 eV against this one's +0.22.", "r²SCAN": 0.42, "HSE06": 0.42, "PBEsol": 0.38}, {"member": "Si_La–Sr_La(-2)", "note": "The O is on or near a site of its own, 1.7 Å from the nearest part of the defect, and has 1 Si at 1.71 Å, 2 La at 2.50 to 2.57 Å and 1 Sr at 2.75 Å. Another O's initial-state shift in r²SCAN is the other way, -0.63 eV against this one's +0.21.", "r²SCAN": 0.49, "HSE06": 0.45, "PBEsol": 0.4}, {"member": "Si_La–Sr_La(0)", "note": "The O is on or near a site of its own, 1.6 Å from the nearest part of the defect, and has 1 Si at 1.65 Å, 2 La at 2.62 to 2.63 Å and 1 Sr at 2.90 Å.", "r²SCAN": 1.02, "HSE06": 1.01, "PBEsol": 0.88}], "agreement": {"margin": 0.1, "all methods": {"on_each_member's_sign": {"agree": 5, "disagree": 0}, "on_each_pair's_order": {"agree": 8, "disagree": 0, "too_close_to_tell": 2}}, "HSE06 against r²SCAN": {"on_each_member's_sign": {"agree": 5, "disagree": 0}, "on_each_pair's_order": {"agree": 8, "disagree": 0, "too_close_to_tell": 2}, "mean_difference": -0.018, "mean_absolute_difference_as_percent_of_the_mean_size": 3.8, "mean_absolute_difference_in_changes_between_members_as_percent_of_their_mean_size": 5.3}, "PBEsol against r²SCAN": {"on_each_member's_sign": {"agree": 5, "disagree": 0}, "on_each_pair's_order": {"agree": 8, "disagree": 0, "too_close_to_tell": 2}, "mean_difference": -0.078, "mean_absolute_difference_as_percent_of_the_mean_size": 16.5, "mean_absolute_difference_in_changes_between_members_as_percent_of_their_mean_size": 13.2}}}]}